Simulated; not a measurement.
{"material": "R-3m RbErO₂(10-14) on I4₁/amd TiO₂(101)", "family": "junctions of semiconductors and insulators", "design": {"substrate": "TiO2 I4_1/amd", "film": "RbErO2", "fit": 1}, "method": "One abrupt interface between two stoichiometric slabs in vacuum, at 0 K, with the film strained to the substrate. Indices are on the axes of each space group's standard setting. Each crystal was relaxed beforehand in r²SCAN+rVV10 in VASP. The learned potential PET-MAD ranked its faces and endings, and with D3 chose the arrangement, and but for magnetic metals and some other magnets set the film's thinning and inner displacements and each slab's far face, which DFT holds as they are. r²SCAN+rVV10 in our DFT code (PAW, 480 eV, dipole correction) relaxed up to 6 Å on each side of the interface, and the same atoms of each slab alone, for up to three pairs of endings. The values are those of the pair with the highest work of separation less the cost of its two cuts, which is the potential's less what the bare slabs gain in DFT. Band edges are those of the unstrained bulk crystals in HSE06, plus any spin–orbit shift from r²SCAN in VASP, lined up by the atoms' potentials in each slab's middle, and followed to the interface along any field there.", "check_against_measurements": {"summary": "The valence offsets were compared with published measurements on 103 pairs, whatever face was measured, and the conduction offsets on 40, many of them derived from measured gaps. They were 0.91 and 0.93 eV off (root mean square). Half of the valence offsets were within 0.38 eV, but 19 missed by over 1 eV, and the worst by 3.9 eV. Sorted afterwards, those with a face that is said to be made neutral by a partly filled plane, or with a warning of a field, did no better than predicting no change, and those with a gap of over 6 eV were about 1.2 eV off. The work and the dipole are unchecked. About a fifth of the library was added after this comparison: most of its magnets, ordered alloys and semimetals, every crystal of over 24 atoms, and those with Pr, Nd or a noble gas.", "properties": {"valence offset": {"bar": "missed, with a mean error in a change of 0.92 eV, against a bar of 0.35 and 1.76 for predicting no change", "least_change_taken_as_resolved": "0.95 eV"}, "conduction offset": {"bar": "missed, with a mean error in a change of 0.70 eV, against a bar of 0.35 and 1.42 for predicting no change", "least_change_taken_as_resolved": "0.95 eV"}}}, "known_limit": "Where our DFT code holds a lanthanide's 4f shell in the core, it uses pslibrary's PAW files with an added f projector. That projector was set by agreement with VASP, so a repeat in VASP isn't wholly independent. Our DFT code often warns that a k-mesh, which is shifted off Γ, lacks the crystal's symmetry. For 107 bulk crystals with that warning, the HSE06 gaps were within 0.1 eV of VASP's. Its effect on the slabs is untested.", "warnings": ["The 4f electrons of Er are held in the core, as for a trivalent atom, by pslibrary's PAW files with an added f projector that was set by agreement with VASP.", "Nothing tests how far the two crystals would react in time, or whether this interface could be grown. Other faces, endings or oxygen contents can give very different values."], "substrate": {"formula": "TiO2", "space_group": "I4_1/amd", "lattice_lengths_A": [3.785, 3.785, 9.516], "face": "(101)", "cells_in_the_ending": 1, "outer_planes_before_relaxing": "O, TiO at 0.8 Å, TiO at 1.5 Å, O at 2.3 Å", "on_the_relaxed_bare_face": "each element's outermost atom lies at a depth of 0.0 Å for O and 0.8 Å for Ti", "hse06_gap_eV": 3.59, "r2scan_rvv10_gap_without_spin_orbit_coupling_eV": 2.48, "spin_orbit_coupling_included": false, "bare_ionisation_energy_eV": 8.53, "bare_electron_affinity_eV": 4.94}, "film": {"formula": "RbErO2", "space_group": "R-3m", "lattice_lengths_A": [3.425, 3.425, 19.4], "face": "(10-14)", "cells_in_the_ending": 1, "outer_planes_before_relaxing": "RbErO, O at 0.5 Å, RbErO at 2.7 Å", "on_the_relaxed_bare_face": "each element's outermost atom lies at a depth of 0.0 Å for Rb, 0.3 Å for O and 0.5 Å for Er", "note": "The lattice lengths are the unstrained crystal's, and the bare levels the strained film's.", "hse06_gap_eV": 5.09, "r2scan_rvv10_gap_without_spin_orbit_coupling_eV": 4.09, "spin_orbit_coupling_included": true, "bare_ionisation_energy_eV": 4.73, "bare_electron_affinity_eV": -0.36}, "fit": "3 cells of RbErO₂(10-14) on 4 of TiO₂(101), with [20-2-1] along [010], in 77.5 Å² and 240 atoms; the film is strained by −0.1% and −0.3% in the plane and +0.4% along its normal", "values": {"valence_offset_eV": 1.72, "conduction_offset_eV": 3.22, "work_of_separation_J_per_m2": 0.88, "shortest_distance_across_A": 1.77, "interface_dipole_eV": -2.08, "alignment": "staggered (type II), with the lower conduction edge in TiO₂ and the higher valence edge in RbErO₂"}, "standard_errors": {}, "definitions": {"valence_offset_eV": "The film's valence edge less the substrate's.", "conduction_offset_eV": "The film's conduction edge less the substrate's.", "work_of_separation_J_per_m2": "The energy to part the interface into two relaxed slabs, with the film still strained.", "shortest_distance_across_A": "The shortest distance between an atom of the substrate and one of the film.", "interface_dipole_eV": "How far joining raises the film's levels against the substrate's, from where a common vacuum level puts them."}, "search": ["the learned potential PET-MAD, with D3's dispersion, relaxed 32 placings, and has a work of separation of 0.97 J/m² for this one", "TiO₂ ends, before relaxing and in one cell of its face, in O, TiO at 0.8 Å, TiO at 1.5 Å, O at 2.3 Å", "RbErO₂ ends, before relaxing and in one cell of its face, in RbErO, O at 0.5 Å, RbErO at 2.7 Å", "the potential has no spin, and was given Y in place of Er"], "other_endings": [], "bonding": "shortest distance across 1.77 Å (O–Ti, the film's atom first); contacts within 1.17 times their covalent radii and 0.7 Å of both atoms' shortest: O–Ti 1.3 per nm² at 1.77 Å, Er–O 2.6 per nm² at 2.59–2.71 Å, Rb–O 9.0 per nm² at 2.68–3.26 Å, Rb–Ti 1.3 per nm² at 3.26 Å, Er–Ti 1.3 per nm² at 3.62 Å", "structure": {"cell_A": [[-7.571, 0.0, 0.0], [0.0, -10.242, 0.0], [0.0, 0.0, 53.76]], "symbols": "O Ti O O Ti O O Ti O O Ti O O Ti O O Ti O O Ti O O Ti O O Ti O O Ti O O Ti O O Ti O O Ti O O Ti O O Ti O O Ti O O Ti O O Ti O O Ti O O Ti O O Ti O O Ti O O Ti O O Ti O O Ti O O Ti O O Ti O O Ti O O Ti O O Ti O O Ti O O Ti O O Ti O O Ti O O Ti O O Ti O O Ti O O Ti O O Ti O O Ti O O Ti O O Ti O O Ti O O Ti O O Ti O O Ti O O Ti O O Ti O O Rb Er O O Rb Er O O Rb Er O O Rb Er O O Rb Er O O Rb Er O O Rb Er O O Rb Er O O Rb Er O O Rb Er O O Rb Er O O Rb Er O O Rb Er O O Rb Er O O Rb Er O O Rb Er O O Rb Er O O Rb Er O O Rb Er O O Rb Er O O Rb Er O O Rb Er O O Rb Er O O Rb Er O", "substrate_atoms": 144, "positions_from_the_learned_potential_A": [[-5.68, -4.17, 6.57], [-5.68, -2.56, 7.43], [-3.79, -2.06, 7.21], [-5.68, -0.61, 7.98], [-3.79, -0.23, 8.0], [-5.68, -3.5, 8.94], [-3.79, -0.62, 10.03], [-5.67, -3.98, 10.83], [-3.79, -3.58, 10.96], [-5.68, -2.1, 11.51], [-3.79, -1.74, 11.66], [-5.68, -5.01, 12.39], [-3.79, -2.07, 13.56], [-3.79, -0.22, 14.3], [-3.79, -4.98, 14.44], [-5.68, -3.5, 15.03], [-3.79, -3.13, 15.18], [-3.79, -1.29, 15.91], [-3.79, -3.47, 17.08], [-3.79, -1.62, 17.81], [-5.68, -1.26, 17.96], [-5.68, -4.9, 18.55], [-3.79, -4.53, 18.69], [-3.79, -2.69, 19.43], [-3.79, -4.87, 20.6], [-3.79, -3.02, 21.33], [-5.68, -2.69, 21.49], [-3.78, -1.2, 22.07], [-5.69, -0.8, 22.26], [-3.82, -4.15, 22.97], [-5.73, -1.24, 24.13], [-3.83, -4.5, 24.9], [-5.71, -4.13, 25.09], [-3.75, -2.78, 25.83], [-5.68, -2.36, 26.15], [-5.44, -0.55, 26.5], [-1.9, -4.17, 6.57], [-1.9, -2.56, 7.43], [-0.0, -2.06, 7.21], [-1.9, -0.61, 7.98], [-0.01, -0.23, 8.0], [-1.89, -3.5, 8.94], [-0.0, -0.62, 10.03], [-1.89, -3.98, 10.83], [-7.57, -3.58, 10.96], [-1.89, -2.1, 11.51], [-0.0, -1.74, 11.66], [-1.89, -5.01, 12.39], [-0.0, -2.07, 13.56], [-0.0, -0.22, 14.3], [-0.0, -4.98, 14.44], [-1.89, -3.5, 15.03], [-0.0, -3.13, 15.18], [-0.0, -1.29, 15.91], [-0.0, -3.47, 17.08], [-0.0, -1.62, 17.81], [-1.89, -1.26, 17.96], [-1.89, -4.9, 18.55], [-0.0, -4.53, 18.69], [-0.0, -2.69, 19.43], [-0.0, -4.87, 20.6], [-0.0, -3.02, 21.33], [-1.9, -2.69, 21.48], [-0.01, -1.19, 22.03], [-1.89, -0.8, 22.13], [-7.57, -4.15, 22.97], [-1.85, -1.28, 24.05], [-0.01, -4.52, 24.9], [-1.9, -4.16, 24.94], [-0.1, -2.73, 25.95], [-1.92, -2.23, 25.54], [-2.09, -0.61, 26.42], [-3.79, -9.29, 6.57], [-3.79, -7.68, 7.43], [-1.89, -7.18, 7.21], [-3.79, -5.73, 7.98], [-1.9, -5.35, 8.0], [-3.79, -8.62, 8.94], [-1.89, -5.74, 10.03], [-3.78, -9.1, 10.83], [-1.89, -8.7, 10.96], [-3.79, -7.22, 11.51], [-1.89, -6.86, 11.66], [-3.79, -10.13, 12.39], [-1.89, -7.19, 13.56], [-1.89, -5.34, 14.3], [-1.89, -10.1, 14.44], [-3.79, -8.62, 15.03], [-1.89, -8.26, 15.18], [-1.89, -6.41, 15.91], [-1.89, -8.59, 17.08], [-1.89, -6.74, 17.81], [-3.79, -6.38, 17.96], [-3.79, -10.02, 18.55], [-1.89, -9.65, 18.69], [-1.89, -7.81, 19.43], [-1.89, -9.99, 20.6], [-1.89, -8.14, 21.33], [-3.78, -7.8, 21.48], [-1.89, -6.3, 22.04], [-3.79, -5.92, 22.11], [-1.86, -9.27, 22.98], [-3.82, -6.38, 24.02], [-1.92, -9.64, 24.95], [-3.78, -9.25, 24.97], [-1.87, -7.83, 25.73], [-3.78, -7.31, 25.5], [-3.77, -5.69, 26.42], [-0.0, -9.29, 6.57], [-0.0, -7.68, 7.43], [-5.68, -7.18, 7.21], [-0.0, -5.73, 7.98], [-5.69, -5.35, 8.0], [-0.0, -8.62, 8.94], [-5.68, -5.74, 10.03], [-7.57, -9.1, 10.83], [-5.68, -8.7, 10.96], [-0.0, -7.22, 11.51], [-5.68, -6.86, 11.66], [-0.0, -10.13, 12.39], [-5.68, -7.19, 13.56], [-5.68, -5.34, 14.3], [-5.68, -10.1, 14.44], [-0.0, -8.62, 15.03], [-5.68, -8.26, 15.18], [-5.68, -6.41, 15.91], [-5.68, -8.59, 17.08], [-5.68, -6.74, 17.81], [-0.0, -6.38, 17.96], [-0.0, -10.02, 18.55], [-5.68, -9.65, 18.69], [-5.68, -7.81, 19.43], [-5.68, -9.99, 20.6], [-5.68, -8.14, 21.33], [-0.0, -7.79, 21.46], [-5.67, -6.29, 21.99], [-7.57, -5.92, 22.1], [-5.7, -9.24, 22.97], [-7.49, -6.4, 23.98], [-5.66, -9.8, 24.94], [-7.55, -9.35, 25.16], [-5.64, -7.79, 25.8], [-7.48, -7.36, 25.45], [-0.07, -5.77, 26.33], [-7.0, -0.78, 46.88], [-4.65, -2.49, 47.19], [-0.82, -2.49, 46.6], [-2.4, -4.2, 46.49], [-0.99, -2.49, 44.42], [-6.21, -0.78, 44.21], [-2.53, -0.78, 44.2], [-3.99, -2.49, 43.91], [-2.53, -0.76, 41.87], [-0.25, -2.5, 41.6], [-4.04, -2.51, 41.6], [-5.55, -4.25, 41.33], [-4.08, -2.47, 39.33], [-1.8, -0.8, 39.06], [-5.59, -0.8, 39.06], [-7.09, -2.54, 38.79], [-5.62, -0.76, 36.79], [-3.35, -2.5, 36.52], [-7.13, -2.51, 36.52], [-1.07, -4.25, 36.25], [-7.17, -2.47, 34.25], [-4.89, -0.8, 33.98], [-1.11, -0.8, 33.98], [-2.61, -2.54, 33.71], [-1.14, -0.82, 31.68], [-6.46, -2.52, 31.2], [-2.64, -2.52, 31.29], [-4.13, -4.2, 31.05], [-2.76, -2.54, 29.02], [-0.32, -0.69, 28.42], [-4.07, -0.67, 28.67], [-5.61, -2.74, 27.88], [-7.0, -4.2, 46.88], [-4.65, -5.9, 47.19], [-0.82, -5.9, 46.6], [-2.4, -7.61, 46.49], [-0.99, -5.9, 44.42], [-6.21, -4.2, 44.21], [-2.53, -4.2, 44.2], [-3.99, -5.9, 43.91], [-2.53, -4.17, 41.87], [-0.25, -5.92, 41.6], [-4.04, -5.92, 41.6], [-5.55, -7.66, 41.33], [-4.08, -5.88, 39.33], [-1.8, -4.21, 39.06], [-5.59, -4.21, 39.06], [-7.09, -5.96, 38.79], [-5.62, -4.17, 36.79], [-3.35, -5.92, 36.52], [-7.13, -5.92, 36.52], [-1.07, -7.66, 36.25], [-7.17, -5.88, 34.25], [-4.89, -4.21, 33.98], [-1.11, -4.21, 33.98], [-2.61, -5.96, 33.71], [-1.13, -4.22, 31.69], [-6.47, -5.91, 31.44], [-2.62, -5.92, 31.41], [-4.15, -7.65, 31.25], [-2.7, -6.0, 29.19], [-0.45, -4.26, 28.52], [-4.11, -4.39, 28.75], [-5.68, -5.88, 28.94], [-7.0, -7.61, 46.88], [-4.65, -9.32, 47.19], [-0.82, -9.31, 46.6], [-2.4, -0.78, 46.49], [-0.99, -9.31, 44.42], [-6.21, -7.61, 44.21], [-2.53, -7.61, 44.2], [-3.99, -9.31, 43.91], [-2.53, -7.59, 41.87], [-0.25, -9.33, 41.6], [-4.04, -9.33, 41.6], [-5.55, -0.84, 41.33], [-4.08, -9.3, 39.33], [-1.8, -7.63, 39.06], [-5.59, -7.63, 39.06], [-7.09, -9.37, 38.79], [-5.62, -7.59, 36.79], [-3.35, -9.33, 36.52], [-7.13, -9.33, 36.52], [-1.07, -0.84, 36.25], [-7.17, -9.3, 34.25], [-4.89, -7.63, 33.98], [-1.11, -7.63, 33.98], [-2.61, -9.37, 33.71], [-1.15, -7.65, 31.7], [-6.45, -9.38, 31.42], [-2.62, -9.37, 31.38], [-4.12, -0.84, 31.0], [-2.73, -9.28, 29.11], [-0.54, -7.61, 28.64], [-4.37, -7.62, 29.06], [-5.64, -9.38, 28.91]], "relaxed_positions_A": [[-5.68, -4.17, 6.57], [-5.68, -2.56, 7.43], [-3.79, -2.06, 7.21], [-5.68, -0.61, 7.98], [-3.79, -0.23, 8.0], [-5.68, -3.5, 8.94], [-3.79, -0.62, 10.03], [-5.67, -3.98, 10.83], [-3.79, -3.58, 10.96], [-5.68, -2.1, 11.51], [-3.79, -1.74, 11.66], [-5.68, -5.01, 12.39], [-3.79, -2.07, 13.56], [-3.79, -0.22, 14.3], [-3.79, -4.98, 14.44], [-5.68, -3.5, 15.03], [-3.79, -3.13, 15.18], [-3.79, -1.29, 15.91], [-3.79, -3.47, 17.08], [-3.79, -1.62, 17.81], [-5.68, -1.26, 17.96], [-5.68, -4.9, 18.55], [-3.79, -4.53, 18.69], [-3.79, -2.69, 19.43], [-3.79, -4.87, 20.6], [-3.79, -3.02, 21.33], [-5.68, -2.67, 21.48], [-3.78, -1.2, 22.08], [-5.69, -0.8, 22.29], [-3.82, -4.14, 22.96], [-5.74, -1.21, 24.13], [-3.82, -4.47, 24.91], [-5.71, -4.1, 25.09], [-3.75, -2.75, 25.82], [-5.68, -2.35, 26.18], [-5.43, -0.53, 26.51], [-1.9, -4.17, 6.57], [-1.9, -2.56, 7.43], [-0.0, -2.06, 7.21], [-1.9, -0.61, 7.98], [-0.01, -0.23, 8.0], [-1.89, -3.5, 8.94], [-0.0, -0.62, 10.03], [-1.89, -3.98, 10.83], [-7.57, -3.58, 10.96], [-1.89, -2.1, 11.51], [0.0, -1.74, 11.66], [-1.89, -5.01, 12.39], [0.0, -2.07, 13.56], [0.0, -0.22, 14.3], [0.0, -4.98, 14.44], [-1.89, -3.5, 15.03], [0.0, -3.13, 15.18], [0.0, -1.29, 15.91], [0.0, -3.47, 17.08], [0.0, -1.62, 17.81], [-1.89, -1.26, 17.96], [-1.89, -4.9, 18.55], [0.0, -4.53, 18.69], [0.0, -2.69, 19.43], [0.0, -4.87, 20.6], [0.0, -3.02, 21.33], [-1.9, -2.68, 21.47], [-0.01, -1.19, 22.03], [-1.89, -0.79, 22.16], [-7.57, -4.14, 22.96], [-1.84, -1.26, 24.07], [-0.01, -4.49, 24.92], [-1.9, -4.13, 24.94], [-0.1, -2.73, 25.96], [-1.93, -2.21, 25.57], [-2.06, -0.57, 26.42], [-3.79, -9.29, 6.57], [-3.79, -7.68, 7.43], [-1.89, -7.18, 7.21], [-3.79, -5.73, 7.98], [-1.9, -5.35, 8.0], [-3.79, -8.62, 8.94], [-1.89, -5.74, 10.03], [-3.78, -9.1, 10.83], [-1.89, -8.7, 10.96], [-3.79, -7.22, 11.51], [-1.89, -6.86, 11.66], [-3.79, -10.13, 12.39], [-1.89, -7.19, 13.56], [-1.89, -5.34, 14.3], [-1.89, -10.1, 14.44], [-3.79, -8.62, 15.03], [-1.89, -8.26, 15.18], [-1.89, -6.41, 15.91], [-1.89, -8.59, 17.08], [-1.89, -6.74, 17.81], [-3.79, -6.38, 17.96], [-3.79, -10.02, 18.55], [-1.89, -9.65, 18.69], [-1.89, -7.81, 19.43], [-1.89, -9.99, 20.6], [-1.89, -8.14, 21.33], [-3.77, -7.79, 21.47], [-1.89, -6.3, 22.05], [-3.79, -5.91, 22.13], [-1.85, -9.26, 22.97], [-3.81, -6.36, 24.03], [-1.91, -9.63, 24.96], [-3.77, -9.22, 24.97], [-1.87, -7.81, 25.74], [-3.78, -7.28, 25.52], [-3.77, -5.66, 26.42], [-0.0, -9.29, 6.57], [-0.0, -7.68, 7.43], [-5.68, -7.18, 7.21], [-0.0, -5.73, 7.98], [-5.69, -5.35, 8.0], [-0.0, -8.62, 8.94], [-5.68, -5.74, 10.03], [-7.57, -9.1, 10.83], [-5.68, -8.7, 10.96], [0.0, -7.22, 11.51], [-5.68, -6.86, 11.66], [0.0, -10.13, 12.39], [-5.68, -7.19, 13.56], [-5.68, -5.34, 14.3], [-5.68, -10.1, 14.44], [0.0, -8.62, 15.03], [-5.68, -8.26, 15.18], [-5.68, -6.41, 15.91], [-5.68, -8.59, 17.08], [-5.68, -6.74, 17.81], [0.0, -6.38, 17.96], [0.0, -10.02, 18.55], [-5.68, -9.65, 18.69], [-5.68, -7.81, 19.43], [-5.68, -9.99, 20.6], [-5.68, -8.14, 21.33], [-0.0, -7.78, 21.45], [-5.67, -6.29, 21.99], [-7.57, -5.91, 22.12], [-5.69, -9.22, 22.97], [-7.47, -6.38, 24.0], [-5.65, -9.76, 24.97], [-7.55, -9.31, 25.16], [-5.64, -7.78, 25.8], [-7.48, -7.33, 25.48], [-0.08, -5.73, 26.35], [-7.03, -0.79, 46.78], [-4.68, -2.49, 47.09], [-0.86, -2.49, 46.51], [-2.43, -4.2, 46.4], [-1.02, -2.49, 44.33], [-6.24, -0.79, 44.11], [-2.56, -0.79, 44.11], [-4.02, -2.49, 43.81], [-2.57, -0.77, 41.77], [-0.29, -2.51, 41.5], [-4.07, -2.51, 41.5], [-5.58, -4.26, 41.24], [-4.11, -2.47, 39.23], [-1.83, -0.8, 38.96], [-5.62, -0.81, 38.96], [-7.13, -2.55, 38.7], [-5.66, -0.77, 36.69], [-3.38, -2.51, 36.42], [-7.16, -2.51, 36.42], [-1.1, -4.26, 36.16], [-7.2, -2.47, 34.15], [-4.92, -0.8, 33.88], [-1.14, -0.81, 33.88], [-2.65, -2.55, 33.62], [-1.19, -0.83, 31.6], [-6.5, -2.52, 31.22], [-2.66, -2.53, 31.27], [-4.14, -4.21, 31.0], [-2.79, -2.54, 29.01], [-0.37, -0.7, 28.5], [-4.1, -0.66, 28.74], [-5.6, -2.74, 27.89], [-7.03, -4.2, 46.78], [-4.68, -5.91, 47.09], [-0.86, -5.91, 46.51], [-2.43, -7.62, 46.4], [-1.02, -5.91, 44.33], [-6.24, -4.2, 44.11], [-2.56, -4.2, 44.11], [-4.02, -5.91, 43.81], [-2.57, -4.18, 41.77], [-0.29, -5.93, 41.5], [-4.07, -5.93, 41.5], [-5.58, -7.67, 41.24], [-4.11, -5.89, 39.23], [-1.83, -4.22, 38.96], [-5.62, -4.22, 38.96], [-7.13, -5.96, 38.7], [-5.66, -4.18, 36.69], [-3.38, -5.93, 36.42], [-7.16, -5.93, 36.42], [-1.1, -7.67, 36.16], [-7.2, -5.89, 34.15], [-4.92, -4.22, 33.88], [-1.14, -4.22, 33.88], [-2.65, -5.96, 33.62], [-1.19, -4.22, 31.61], [-6.5, -5.92, 31.41], [-2.64, -5.93, 31.38], [-4.15, -7.65, 31.2], [-2.74, -6.01, 29.17], [-0.48, -4.27, 28.57], [-4.13, -4.41, 28.8], [-5.66, -5.91, 28.91], [-7.03, -7.62, 46.78], [-4.68, -9.32, 47.09], [-0.86, -9.32, 46.51], [-2.43, -0.79, 46.4], [-1.02, -9.32, 44.33], [-6.24, -7.62, 44.11], [-2.56, -7.62, 44.11], [-4.02, -9.32, 43.81], [-2.57, -7.59, 41.77], [-0.29, -9.34, 41.5], [-4.07, -9.34, 41.5], [-5.58, -0.84, 41.24], [-4.11, -9.3, 39.23], [-1.83, -7.63, 38.96], [-5.62, -7.63, 38.96], [-7.13, -9.38, 38.7], [-5.66, -7.59, 36.69], [-3.38, -9.34, 36.42], [-7.16, -9.34, 36.42], [-1.1, -0.84, 36.16], [-7.2, -9.3, 34.15], [-4.92, -7.63, 33.88], [-1.14, -7.63, 33.88], [-2.65, -9.38, 33.62], [-1.2, -7.66, 31.62], [-6.49, -9.38, 31.41], [-2.65, -9.37, 31.36], [-4.13, -0.84, 30.96], [-2.76, -9.29, 29.1], [-0.56, -7.61, 28.65], [-4.37, -7.63, 29.08], [-5.64, -9.37, 28.92]], "largest_force_eV_per_A": 0.079}, "notes_on_the_results": {"warnings": ["In the slab of RbErO₂, the elements' potentials have shifted from the bulk's by amounts that differ by 0.30 eV, and their mean places its edges."]}, "run_times": ["structure search with the learned potential PET-MAD and D3 (240 atoms): 356 s on 16 vCPUs (Intel Xeon).", "r²SCAN+rVV10 potentials and edges of a bulk crystal in our DFT code, 2 runs (4 to 6 atoms): 5 to 7 s each on 16 vCPUs (AMD EPYC, Intel Xeon).", "HSE06 band edges of a bulk crystal in our DFT code (6 atoms): 8 s on 16 vCPUs (AMD EPYC).", "HSE06 band edges of a bulk crystal in our DFT code (4 atoms): 30 s on 16 vCPUs (Intel Xeon).", "r²SCAN+rVV10 relaxation of a slab in our DFT code, 3 runs (96 to 240 atoms): 102 to 783 s each on 16 vCPUs (AMD EPYC).", "r²SCAN+rVV10 single point of a slab in our DFT code, 3 runs (96 to 240 atoms): 62 to 308 s each on 16 vCPUs (AMD EPYC)."]}